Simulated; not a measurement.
{"formula": "Y2Pt5Cu5", "space_group": "Pmmm", "property": "orbital make-up of the electronic states", "method": {"name": "r²SCAN, with Löwdin's projections of the states", "program": "our DFT code", "known_error": "In our tests on 61 crystals, our DFT code and VASP agreed within 0.05 eV on a centre and 1 point on a share nine times in ten, but another choice of orbitals often changes a share by 10 to 60% of itself, and typically moves a centre by 0.1 eV, or by 0.3 for an early metal's d and 0.7 for a metal's p."}, "notes": ["Our DFT code projects the states on free atoms' orbitals, made orthogonal by Löwdin's method, and our own script averages over energy, so counts and shares are approximate.", "A shell's centre is the mean energy of the middle 80% of its filled states, over all its element's atoms, and its marks are the means around their 10% and 90% points. Its count includes its share of the bonds, so a formally empty shell has one too.", "Energies are from the Fermi level, and states are counted down to −12 eV, or −17 for Y 4d. A shell may have gaps between its marks, so its centre is a mean and needn't be a level. Weight in a distant band can pull a mark far out, and the centre too.", "Densities of states are of both spins, and are converged to about 5%, except beside narrow peaks and in dips. Those at the Fermi level are averaged over about 0.1 eV, so beside a steep edge they take in its tail.", "The rest of the states lies in shells that aren't named, such as most elements' outer s, or in no orbital, as between the atoms. Most metals' empty p shells aren't projected on, so their neighbours' counts and shares take in part of that weight.", "The d shell of Y is wide enough to take in part of the neighbours' states, so its weight in the filled states and at the Fermi level can be too high.", "These states are calculated without spin–orbit coupling, which would split Pt 5d."], "values": {"filled_shells": {"Y 4d": {"electrons_per_atom": 1.9, "centre_eV": -3.23, "lower_mark_eV": -5.9, "upper_mark_eV": -0.6}, "Pt 5d": {"electrons_per_atom": 9.1, "centre_eV": -3.43, "lower_mark_eV": -5.5, "upper_mark_eV": -1.1}, "Cu 3d": {"electrons_per_atom": 9.7, "centre_eV": -2.97, "lower_mark_eV": -4.6, "upper_mark_eV": -1.6}}, "states_at_the_fermi_level_per_eV_per_atom": 0.39, "mean_states_per_eV_per_atom_in_ranges_from_the_fermi_level": {"−1.5 to 0 eV": 0.71, "−0.3 to 0 eV": 0.46, "0 to 0.3 eV": 0.37, "0 to 1.5 eV": 0.42}, "shares_at_the_fermi_level_percent": {"Pt 5d": 33, "Y 4d": 21, "Cu 3d": 12, "the rest": 34}, "states_at_the_fermi_level_per_eV_per_atom_of_its_element": {"Y 4d": 0.48, "Pt 5d": 0.31, "Cu 3d": 0.11}}, "structure": {"cell": {"a": 4.039, "b": 5.422, "c": 8.907}, "sites": [["Y", "1a", 0, 0, 0], ["Y", "1g", 0, 0.5, 0.5], ["Pt", "1d", 0.5, 0, 0.5], ["Pt", "4v", 0.5, 0.2498, 0.2394], ["Cu", "1f", 0.5, 0.5, 0], ["Cu", "2q", 0, 0, 0.3295], ["Cu", "2r", 0, 0.5, 0.1546]], "relaxed_in": "r²SCAN", "starting_structure": "a guess, made by putting other elements into another crystal's structure, and relaxing or resizing it with learned potentials"}, "ground_state": {"method": "r²SCAN", "program": "our DFT code", "energy_above_hull_meV_per_atom": 36, "magnetic_order": "none"}, "notes_on_the_results": {"notes": ["Within 1.5 eV of the Fermi level the density of states, per eV and atom and averaged over about 0.1 eV, is highest (1.10) at the lower end of that range. Within 1.5 eV of the Fermi level it is lowest (0.33) at +0.40 eV."]}, "run_times": {"this_property": ["Our DFT code, r²SCAN single point with density of states (12 atoms, 252 k-points, 1,536-point k-mesh for the density of states): 1.7 min on 16 vCPUs (Intel Xeon)."]}}